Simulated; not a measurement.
{"series": "Wet etching by OH⁻, with 3 further water molecules: SiH₂(OH) bound to a substituted Si", "what_changes": "the group that leaves", "about": "These values are gathered from the members' own records, and the series may have further members that aren't given here. A pair of members is compared in the methods that have both. The methods disagree on it if two put it in opposite orders, each by more than any stated margin, and it's otherwise too close to tell if one is within that margin. Signs are counted likewise. A percentage is null where the mean size is within the margin. Agreement between methods doesn't show that they're right.", "quantities": [{"quantity": "the free-energy barrier at 25 °C, in kJ/mol, as the largest rise from the separate reactants, their complex or an intermediate", "methods_and_checks": ["Each cluster is a free molecule, whose name gives the bond that breaks after a dash, or as atoms 1 and 2 of its SMILES, and one step's rate isn't a film's etch rate. The functionals' values are def2-TZVPD single points by PySCF 2.15.1, in SMD water unless another continuum is named, on B3LYP-D4's structures, which a learned potential proposed, and with B3LYP-D4's vibrations. Any CCSD(T) is Psi4 1.11's DLPNO, with MP2's correction to the basis limit and ωB97M-V's solvation. The separate reactants are the cluster alone, and the etchant with its waters, each at 1 mol/L but for water, which is pure. Every method's barrier is along the path whose top is the lowest found by ωB97M-V, though it may start from a minimum beside that path, and every method's highest free energy is on that same path, which needn't be the lowest by the other methods. These calculations missed their check against measurements. ωB97M-V's barriers are 13 kJ/mol (17%) off on average for molecules in water, and order 49 of 53 clearly different pairs rightly, but its differences are about as far off as the measured ones are large. Against films' etch rates it's 27 kJ/mol (30%) off for Si, Ge and their compounds, and 44 (54%) too low for metals' oxides. It orders only 24 of 35 clear pairs of films rightly, and wrongly makes nitride faster than silica in dilute HF, and Ge slower than Si in H₂O₂.", "Water's own path also runs in such a bath, so a barrier above water's doesn't mean that this etchant slows the step."], "members": [{"member": "SiH₂(OH)–SiH₃", "note": "Associative.", "ωB97M-V": 50.0, "PBE0-D3(BJ)": 53.0, "r²SCAN-D4": 50.1, "LC-ωPBE-D3(BJ)": 51.5, "CCSD(T)": 58.5, "ωB97M-V in C-PCM": 47.8}, {"member": "SiH₂(OH)–SiH₂OH", "note": "Associative.", "ωB97M-V": 42.8, "PBE0-D3(BJ)": 55.8, "r²SCAN-D4": 59.8, "LC-ωPBE-D3(BJ)": 61.1, "CCSD(T)": 53.6, "ωB97M-V in C-PCM": 40.6}, {"member": "SiH₂(OH)–Si(OH)₃", "note": "Associative.", "ωB97M-V": 46.1, "PBE0-D3(BJ)": 62.4, "r²SCAN-D4": 69.4, "LC-ωPBE-D3(BJ)": 65.2, "CCSD(T)": 56.2, "ωB97M-V in C-PCM": 46.3}, {"member": "SiH₂(OH)–SiH₂F", "note": "Associative.", "ωB97M-V": 43.6, "PBE0-D3(BJ)": 48.6, "r²SCAN-D4": 45.6, "LC-ωPBE-D3(BJ)": 45.1, "CCSD(T)": 50.7, "ωB97M-V in C-PCM": 40.3}, {"member": "SiH₂(OH)–SiH₂CH₃", "note": "Associative.", "ωB97M-V": 54.9, "PBE0-D3(BJ)": 67.8, "r²SCAN-D4": 67.5, "LC-ωPBE-D3(BJ)": 76.9, "CCSD(T)": 63.0, "ωB97M-V in C-PCM": 48.7}, {"member": "SiH₂(OH)–SiH₂BH₃⁻", "note": "Associative. Its record lists a doubt.", "ωB97M-V": 91.5, "PBE0-D3(BJ)": 94.5, "r²SCAN-D4": 93.9, "LC-ωPBE-D3(BJ)": 107.3, "CCSD(T)": 95.9, "ωB97M-V in C-PCM": 91.3}, {"member": "SiH₂(OH)–SiH₂PH₂", "note": "Associative.", "ωB97M-V": 52.3, "PBE0-D3(BJ)": 57.7, "r²SCAN-D4": 53.5, "LC-ωPBE-D3(BJ)": 55.7, "CCSD(T)": 60.6, "ωB97M-V in C-PCM": 45.7}], "agreement": {"margin": 4.0, "all methods": {"on_each_member's_sign": {"agree": 7, "disagree": 0}, "on_each_pair's_order": {"agree": 10, "disagree": 3, "too_close_to_tell": 8}}, "PBE0-D3(BJ) against ωB97M-V": {"on_each_member's_sign": {"agree": 7, "disagree": 0}, "on_each_pair's_order": {"agree": 12, "disagree": 1, "too_close_to_tell": 8}, "mean_difference": 8.37, "mean_absolute_difference_as_percent_of_the_mean_size": 15.4, "mean_absolute_difference_in_changes_between_members_as_percent_of_their_mean_size": 38.8}, "r²SCAN-D4 against ωB97M-V": {"on_each_member's_sign": {"agree": 7, "disagree": 0}, "on_each_pair's_order": {"agree": 11, "disagree": 3, "too_close_to_tell": 7}, "mean_difference": 8.37, "mean_absolute_difference_as_percent_of_the_mean_size": 15.4, "mean_absolute_difference_in_changes_between_members_as_percent_of_their_mean_size": 63.9}, "LC-ωPBE-D3(BJ) against ωB97M-V": {"on_each_member's_sign": {"agree": 7, "disagree": 0}, "on_each_pair's_order": {"agree": 12, "disagree": 3, "too_close_to_tell": 6}, "mean_difference": 11.7, "mean_absolute_difference_as_percent_of_the_mean_size": 21.4, "mean_absolute_difference_in_changes_between_members_as_percent_of_their_mean_size": 63.8}, "CCSD(T) against ωB97M-V": {"on_each_member's_sign": {"agree": 7, "disagree": 0}, "on_each_pair's_order": {"agree": 15, "disagree": 0, "too_close_to_tell": 6}, "mean_difference": 8.19, "mean_absolute_difference_as_percent_of_the_mean_size": 15.0, "mean_absolute_difference_in_changes_between_members_as_percent_of_their_mean_size": 14.6}, "ωB97M-V in C-PCM against ωB97M-V": {"on_each_member's_sign": {"agree": 7, "disagree": 0}, "on_each_pair's_order": {"agree": 12, "disagree": 0, "too_close_to_tell": 9}, "mean_difference": -2.93, "mean_absolute_difference_as_percent_of_the_mean_size": 5.5, "mean_absolute_difference_in_changes_between_members_as_percent_of_their_mean_size": 19.2}}}, {"quantity": "the path's highest free energy above the separate reactants at 25 °C, in kJ/mol", "methods_and_checks": ["Each cluster is a free molecule, whose name gives the bond that breaks after a dash, or as atoms 1 and 2 of its SMILES, and one step's rate isn't a film's etch rate. The functionals' values are def2-TZVPD single points by PySCF 2.15.1, in SMD water unless another continuum is named, on B3LYP-D4's structures, which a learned potential proposed, and with B3LYP-D4's vibrations. Any CCSD(T) is Psi4 1.11's DLPNO, with MP2's correction to the basis limit and ωB97M-V's solvation. The separate reactants are the cluster alone, and the etchant with its waters, each at 1 mol/L but for water, which is pure. Every method's barrier is along the path whose top is the lowest found by ωB97M-V, though it may start from a minimum beside that path, and every method's highest free energy is on that same path, which needn't be the lowest by the other methods. These calculations missed their check against measurements. ωB97M-V's barriers are 13 kJ/mol (17%) off on average for molecules in water, and order 49 of 53 clearly different pairs rightly, but its differences are about as far off as the measured ones are large. Against films' etch rates it's 27 kJ/mol (30%) off for Si, Ge and their compounds, and 44 (54%) too low for metals' oxides. It orders only 24 of 35 clear pairs of films rightly, and wrongly makes nitride faster than silica in dilute HF, and Ge slower than Si in H₂O₂.", "Water's own path also runs in such a bath, so a barrier above water's doesn't mean that this etchant slows the step."], "members": [{"member": "SiH₂(OH)–SiH₃", "PBE0-D3(BJ)": 42.2, "r²SCAN-D4": 33.4, "LC-ωPBE-D3(BJ)": 47.7, "CCSD(T)": 46.5, "ωB97M-V in C-PCM": 33.4}, {"member": "SiH₂(OH)–SiH₂OH", "ωB97M-V": 25.4, "PBE0-D3(BJ)": 33.4, "r²SCAN-D4": 32.9, "LC-ωPBE-D3(BJ)": 47.7, "CCSD(T)": 35.4, "ωB97M-V in C-PCM": 17.0}, {"member": "SiH₂(OH)–Si(OH)₃", "ωB97M-V": 28.6, "PBE0-D3(BJ)": 40.7, "r²SCAN-D4": 41.9, "LC-ωPBE-D3(BJ)": 54.4, "CCSD(T)": 39.2, "ωB97M-V in C-PCM": 23.4}, {"member": "SiH₂(OH)–SiH₂F", "ωB97M-V": 30.6, "PBE0-D3(BJ)": 34.5, "r²SCAN-D4": 27.5, "LC-ωPBE-D3(BJ)": 37.8, "CCSD(T)": 35.8, "ωB97M-V in C-PCM": 26.2}, {"member": "SiH₂(OH)–SiH₂CH₃", "ωB97M-V": 45.3, "PBE0-D3(BJ)": 55.8, "r²SCAN-D4": 52.8, "LC-ωPBE-D3(BJ)": 70.5, "CCSD(T)": 51.2, "ωB97M-V in C-PCM": 37.2}, {"member": "SiH₂(OH)–SiH₂BH₃⁻", "ωB97M-V": 91.5, "PBE0-D3(BJ)": 94.5, "r²SCAN-D4": 92.0, "LC-ωPBE-D3(BJ)": 107.3, "CCSD(T)": 95.9, "ωB97M-V in C-PCM": 91.3}, {"member": "SiH₂(OH)–SiH₂PH₂", "ωB97M-V": 38.7, "PBE0-D3(BJ)": 42.6, "r²SCAN-D4": 35.0, "LC-ωPBE-D3(BJ)": 45.8, "CCSD(T)": 43.8, "ωB97M-V in C-PCM": 31.4}]}]}